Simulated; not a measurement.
{"formula": "MgBr2·H2O", "space_group": "Pnma", "property": "Bader charges", "method": {"name": "r²SCAN+rVV10, with Bader's analysis of the density", "program": "our DFT code", "known_error": "In our tests on over 100 crystals, our DFT code's and VASP's mean charges of an element differed by 0.01 e in the median, and by about 0.3 e at most, in perchlorates, where our DFT code's match a calculation with all the electrons."}, "notes": ["A Bader charge is not an oxidation state: in a salt it's usually smaller, and in an alloy it also counts how the atoms share the space.", "Our own script averages the atoms' charges, and gives any maximum of the density on a bond between two like atoms of a non-metal or metalloid to those atoms.", "The remaining notes are on the crystal's structure and ground state.", "The gap in r²SCAN+rVV10 is typically 20 to 30% too narrow, by our tests."], "values": {"mean_charges_e": {"Mg": 1.73, "O": -1.31, "H": 0.62, "Br": -0.83}, "mean_basin_volumes_Å3": {"Mg": 5.6, "O": 18.9, "H": 2.2, "Br": 37.2}}, "structure": {"cell": {"a": 9.255, "b": 3.833, "c": 11.665}, "sites": [["Mg", "4c", 0.1844, 0.25, 0.0247], ["O", "4c", 0.3266, 0.25, 0.1536], ["H", "4c", 0.3023, 0.25, 0.2348], ["H", "4c", 0.4311, 0.25, 0.1458], ["Br", "4c", 0.1784, 0.25, 0.4124], ["Br", "4c", 0.4711, 0.25, 0.6336]], "relaxed_in": "r²SCAN+rVV10", "starting_structure": "a guess, made by putting other elements into another crystal's structure, and relaxing or resizing it with learned potentials"}, "ground_state": {"method": "r²SCAN+rVV10", "program": "our DFT code", "energy_above_hull_meV_per_atom": 0, "magnetic_order": "none"}, "run_times": {"this_property": ["Our DFT code, r²SCAN+rVV10 single point with Bader charges (24 atoms, 96 k-points): 10 s on 16 vCPUs (AMD EPYC)."]}}